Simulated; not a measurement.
{"formula": "Bi(CO3)F", "space_group": "P-62m", "property": "orbital make-up of the electronic states", "method": {"name": "r²SCAN, with Löwdin's projections of the states", "program": "our DFT code", "known_error": "In our tests on 61 crystals, our DFT code and VASP agreed within 0.05 eV on a centre and 1 point on a share nine times in ten, but another choice of orbitals often changes a share by 10 to 60% of itself, and typically moves a centre by 0.1 eV, or by 0.3 for an early metal's d and 0.7 for a metal's p."}, "notes": ["Our DFT code projects the states on free atoms' orbitals, made orthogonal by Löwdin's method, and our own script averages over energy, so counts and shares are approximate.", "A shell's centre is the mean energy of the middle 80% of its filled states, over all its element's atoms, and its marks are the means around their 10% and 90% points. Its count includes its share of the bonds, so a formally empty shell has one too.", "What a shell has below the lowest energy that is counted, as in the 2s bands of N, O and F, is left out, so its count can be short.", "Energies are from the valence-band top, and states are counted down to −12 eV, or −17 for Bi 6s. A shell may have gaps between its marks, so its centre is a mean and needn't be a level. Weight in a distant band can pull a mark far out, and the centre too.", "The shares of the highest filled and the lowest empty state are means over any states that are degenerate with them. Those within 0.3 eV can differ, since a flatter band nearby can outweigh that state.", "The rest of the states lies in shells that aren't named, such as most elements' outer s, or in no orbital, as between the atoms.", "These states are calculated without spin–orbit coupling, which would split Bi 6p.", "The remaining notes are on the crystal's structure and ground state.", "With spin–orbit coupling a gap in r²SCAN is usually too narrow, so it needn't be nearer the real one than the gap without."], "structure": {"cell": {"a": 7.118, "c": 4.836}, "sites": [["Bi", "3f", 0.3235, 0, 0], ["C", "3g", 0.6077, 0, 0.5], ["O", "3g", 0.4258, 0, 0.5], ["O", "6i", 0.6931, 0, 0.2677], ["F", "1a", 0, 0, 0], ["F", "2c", "1/3", "2/3", 0]], "relaxed_in": "r²SCAN", "starting_structure": "a guess, made by putting other elements into another crystal's structure, and relaxing or resizing it with learned potentials"}, "values": {"filled_shells": {"Bi 6s": {"electrons_per_atom": 1.9, "centre_eV": -8.43, "lower_mark_eV": -10.4, "upper_mark_eV": -1.7}, "Bi 6p": {"electrons_per_atom": 1.1, "centre_eV": -4.82, "lower_mark_eV": -7.8, "upper_mark_eV": -2.0}, "C 2p": {"electrons_per_atom": 1.4, "centre_eV": -5.98, "lower_mark_eV": -7.0, "upper_mark_eV": -4.6}, "O 2p": {"electrons_per_atom": 4.8, "centre_eV": -3.23, "lower_mark_eV": -7.4, "upper_mark_eV": -0.5}, "F 2p": {"electrons_per_atom": 5.6, "centre_eV": -3.9, "lower_mark_eV": -6.1, "upper_mark_eV": -2.2}}, "shares_within_0.3_eV_of_the_valence_band_top_percent": {"O 2p": 95, "F 2p": 2, "Bi 6s": 1, "Bi 6p": 1, "the rest": 1}, "shares_within_0.3_eV_of_the_conduction_band_bottom_percent": {"Bi 6p": 62, "C 2p": 23, "O 2p": 7, "F 2p": 1, "the rest": 7}, "shares_of_the_highest_filled_state_percent": {"O 2p": 96, "F 2p": 3, "the rest": 1}, "shares_of_the_lowest_empty_state_percent": {"Bi 6p": 64, "C 2p": 24, "O 2p": 7, "the rest": 5}}, "ground_state": {"method": "r²SCAN", "program": "our DFT code", "energy_above_hull_meV_per_atom": 13, "magnetic_order": "none"}, "notes_on_the_results": {"notes": ["The remaining notes are on the crystal's structure and ground state.", "Without spin–orbit coupling, a wide gap in r²SCAN of an oxide of Bi is typically within about 10% of the measured edge of absorption."]}, "run_times": {"this_property": ["Our DFT code, r²SCAN single point with density of states (18 atoms, 80 k-points, 972-point k-mesh for the density of states): 21 s on 16 vCPUs (AMD EPYC)."]}}